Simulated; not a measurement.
{"reaction": "WOCl4 + H2O2 → WO(OOH)Cl3 + HCl", "what": "Protolysis in the gas: the OOH of H2O2 takes the place of Cl on W, and that leaves with its H.", "about": "One reaction of two uncharged molecules in the gas. The first is a precursor for atomic layer or chemical vapour deposition, a fragment of one or the product of its earlier exchanges, and the other a co-reactant, etchant, by-product or radical that it may meet. Such reactions run where doses overlap, and are only analogues of those on a surface. The reaction was listed by rule, so the same pair may react faster in another way, and its molecules may never have been made. Each is taken as a monomer, though some, such as BH3 and many of Al's, dimerise. Formulas show which atoms are joined, and no multiple bonds.", "method": {"program": "PySCF 2.15.1, in Gaussian basis sets with density fitting. Elements beyond Kr have scalar-relativistic core potentials, and lighter ones no relativity.", "search": "The learned potential OrbMol-v2 searched each molecule's shapes, conformers and spins. It sought the path from random guesses with the bonds half made, and by drawing the free molecules together, and followed each saddle down on both sides. Isomers of one complex are taken to interconvert freely.", "structures": "The lowest few forms of each molecule and the lowest path's saddles were relaxed in ωB97X-D3(BJ), in def2-TZVP with def2-SVP on C and H. So were that path's intermediates, and the reactants' complex and the deepest one where the potential binds them by over 34 kJ/mol, in one whole spin. That functional also gave the harmonic vibrations (by finite differences), the dipoles, the Mayer bond orders and the Hirshfeld charges, whose free atoms are spherical, spin-restricted Hartree–Fock ones.", "energies": "Single points on those structures in def2-TZVPD, with no counterpoise correction. ωB97M-V is the main method, and each molecule has the spin that is lowest in it. Open shells are unrestricted, and so is a singlet saddle, pair's complex or molecule with a partly filled d shell, where ωB97X-D3(BJ) finds that lower. Those states were tested for stability only in that functional, from which the others start. The d⁰ molecules of Cr, Ru and Os were tested too, unless a doubt says otherwise, but are taken as open shells only where all four functionals prefer that by 8 kJ/mol or more, since exact exchange favours it. Other singlet molecules are restricted and untested. r²SCAN has no exact exchange, and usually puts barriers too low. Spin–orbit coupling is left out, but for the levels of free O, OH and halogen atoms, which are from separate first-order PBE0 runs in our DFT code.", "CCSD(T)": "On restricted Hartree–Fock orbitals with a frozen core, in def2-TZVPP, plus MP2's change on going to def2-QZVPP. It isn't extrapolated to a complete basis. Transition metals' outer s and p shells, and the d shells of Ga to Br and In to I, are correlated in these valence bases with no counterpoise correction, which overbinds their saddles and complexes (by up to 26 kJ/mol, or 39%, in a few tests in MP2).", "thermal_terms": "Ideal gases at 1 bar, of rigid rotors with unscaled harmonic vibrations, each in one conformer. The entropy of modes under about 100 cm⁻¹ is damped by Grimme's formula. All the methods share these terms.", "rates": "Transition-state theory from the free reactants over each saddle, with Eckart's tunnelling. That is in series with their meeting, as hard spheres 5 Å across, and with the products' parting, by detailed balance with such a meeting (or for a single product, with its falling apart at kT/h). They're forward rates, in the limit of high pressure, with any complex in a steady state. An error of 10 kJ/mol changes one eightfold at 300 °C. The shared entropies' error can be tenfold too, and isn't in the spread."}, "known_errors": ["Against measurements on small molecules, ωB97M-V missed three of our five marks. Its reaction enthalpies are off by 7 kJ/mol on average (8%) in 27 cases with no transition metal, which passed, and by 20 (24%) in 14 with one, which missed. Its 16 rates of abstraction are off threefold on average, which passed. Its 12 other rates are off twentyfold, and their changes between like cases by 106%, which missed. The worst are its only two of transition metals: Ti(NMe2)4 with NH3 is ten million times too slow, for no known reason, and Fe(CO)4 with H2, which changes spin, 20,000 times too fast. Its 20 activation energies are off by 7 kJ/mol (42%), which missed. In that order CCSD(T), which lacks that Ti case, is off by 6%, 16%, elevenfold, eightfold and 21%. Four more cases have no calculated rate. Nearly all the rates are of silanes and germanes, and none is of Mo, W, Ru, Rh or Ir, nor of an exchange between centres, a silylation, an addition to an oxo or a transfer of O.", "In 47 random cases with a rate, most of them small, a separate search from other random starts gave one over ten times higher in 1 (2%), by 300,000 times, and over ten times lower in 2.", "DFT refines only the potential's lowest saddle for a stage, unless that fails. "], "molecules": {"WOCl4": {"spin": "singlet", "reacting_bonds": ["W–Cl 2.28 Å, order 1.10"], "charges_e": ["W +0.69"], "dipole_D": 0.46, "symmetry_number": 4}, "H2O2": {"spin": "singlet", "reacting_bonds": ["H–O 0.97 Å, order 0.98"], "dipole_D": 1.85, "symmetry_number": 2}, "WO(OOH)Cl3": {"spin": "singlet", "reacting_bonds": ["W–O 1.92 Å, order 1.01; summed over that group's 2 donor atoms, 1.24"], "charges_e": ["W +0.70"], "dipole_D": 2.01, "symmetry_number": 1}, "HCl": {"spin": "singlet", "reacting_bonds": ["H–Cl 1.28 Å, order 0.99"], "dipole_D": 1.26, "symmetry_number": 1}}, "reaction_enthalpy_at_298_K_kJ_mol": {"ωB97M-V": -17.9, "PW6B95-D3(BJ)": -10.4, "PBE0-D3(BJ)": -7.4, "r²SCAN-D4": -21.7, "CCSD(T)": -20.2, "range": "14.3 kJ/mol, 92% of their mean size", "signs": "agree"}, "of_which_zero_point_kJ_mol": -8.6, "reaction_entropy_at_298_K_J_mol_K": -12.6, "ωB97M-V_reaction_free_energy_at_1_bar_kJ_mol": {"100 °C": -13.2, "200 °C": -12.2, "300 °C": -11.3, "400 °C": -10.6}, "paths": [{"whole_spin": "singlet", "tries": 224, "path": "The lowest found. A lower one may exist.", "stages": [{"saddle_between": "the reactants' complex and the products' complex, by descents in DFT", "imaginary_mode_cm-1": "795i", "enthalpy_over_the_free_reactants_at_298_K_kJ_mol": {"ωB97M-V": 18.3, "PW6B95-D3(BJ)": 22.4, "PBE0-D3(BJ)": 15.5, "r²SCAN-D4": 1.7, "CCSD(T)": 17.7, "range": "20.7 kJ/mol, 137% of their mean size", "signs": "too near zero to tell"}, "of_which_zero_point_kJ_mol": -8.2, "entropy_at_298_K_J_mol_K": -165.3, "parting": ["W–Cl 2.75 Å, order 0.45", "H–O 1.29 Å, order 0.34"], "forming": ["W–O 2.05 Å, order 0.69; summed over that group's 2 donor atoms, 0.76", "H–Cl 1.49 Å, order 0.59"], "charge_on_the_first_reactants_atoms_e": -0.01, "structure_Å": "W 0.00 0.00 0.00; Cl -1.57 -1.53 0.50; Cl 1.33 -0.56 2.34; Cl -1.02 1.56 1.39; Cl 1.47 -1.51 -0.83; O -0.53 0.66 -1.43; O 1.66 1.15 0.37; H 1.82 0.58 1.51; O 1.60 2.55 0.24; H 0.81 2.78 0.78"}], "lowest_complexes_found": [{"what": "the reactants' complex", "enthalpy_over_the_free_reactants_at_298_K_kJ_mol": {"ωB97M-V": -59.9, "PW6B95-D3(BJ)": -54.5, "PBE0-D3(BJ)": -53.4, "r²SCAN-D4": -57.8, "range": "6.5 kJ/mol, 12% of their mean size", "signs": "agree"}, "entropy_at_298_K_J_mol_K": -150.7, "parting": ["W–Cl 2.33 Å, order 0.98", "H–O 0.98 Å, order 0.94"], "forming": ["W–O 2.45 Å, order 0.24; summed over that group's 2 donor atoms, 0.26", "H–Cl 2.32 Å, order 0.06"], "charge_on_the_first_reactants_atoms_e": -0.11}]}], "rates": {"°C": [100, 200, 300, 400], "log10_rate_constant_cm3_per_molecule_and_s": {"ωB97M-V": [-17.4, -16.7, -16.3, -15.9], "PW6B95-D3(BJ)": [-18.0, -17.2, -16.6, -16.2], "PBE0-D3(BJ)": [-17.0, -16.4, -16.0, -15.7], "r²SCAN-D4": [-15.1, -14.9, -14.8, -14.6], "CCSD(T)": [-17.3, -16.7, -16.2, -15.8], "range": [2.9, 2.3, 1.8, 1.6]}, "ωB97M-V_log10_chance_per_collision": [-8.0, -7.4, -7.0, -6.6], "ωB97M-V_limited_at_300_°C_by": "a saddle", "ωB97M-V_tunnelling_factor_at_the_highest_saddle": [1.5, 1.3, 1.2, 1.1]}, "run_times": ["search over shapes, conformers and spins, with the learned potential OrbMol-v2, 4 runs (2 to 8 atoms): 10 to 30 s each on 4 vCPUs (AMD EPYC).", "ωB97X-D3(BJ) relaxations and vibrations, and single points in four functionals, in PySCF, 2 runs (6 to 8 atoms): 356 to 721 s each on 8 vCPUs (AMD EPYC).", "ωB97X-D3(BJ) relaxations and vibrations, and single points in four functionals, in PySCF, 2 runs (2 to 4 atoms): 8 to 23 s each on 4 vCPUs (AMD EPYC).", "search for a reaction's path, with the learned potential OrbMol-v2, 2 runs (10 atoms): 190 to 708 s each on 16 vCPUs (AMD EPYC, Intel Xeon).", "ωB97X-D3(BJ) saddle search and vibrations, and single points in four functionals, in PySCF (10 atoms): 2,554 s on 8 vCPUs (Intel Xeon).", "ωB97X-D3(BJ) relaxation of a complex, its vibrations, and single points in four functionals, in PySCF (10 atoms): 964 s on 8 vCPUs (Intel Xeon).", "CCSD(T) in a triple-zeta basis, and MP2 in that and a quadruple-zeta one, in PySCF, 2 runs (8 to 10 atoms): 1,429 to 3,371 s each on 16 vCPUs (AMD EPYC).", "CCSD(T) in a triple-zeta basis, and MP2 in that and a quadruple-zeta one, in PySCF (6 atoms): 892 s on 8 vCPUs (AMD EPYC).", "CCSD(T) in a triple-zeta basis, and MP2 in that and a quadruple-zeta one, in PySCF, 2 runs (2 to 4 atoms): 4 to 10 s each on 4 vCPUs (AMD EPYC)."]}